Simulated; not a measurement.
{"reaction": "Mo(SiMe3)Cl5 → MoCl5 + SiMe3", "what": "Loss of SiMe3 from pentachloro(trimethylsilyl)molybdenum as a radical, in the gas", "ligands": {"SiMe3": "trimethylsilyl"}, "about": "Each species is calculated as one uncharged molecule in vacuum, in its lowest form found, whatever its form in a real solid, liquid or vapour. Molecules are chosen to fill series, and some have never been made.", "series": ["Loss of X from MoCl5X as a radical, in the gas"], "method": {"program": "The DFT code, in Gaussian basis sets, with all electrons and scalar relativity (X2C).", "structures": "Shapes, conformers and spins were searched with the learned potential OrbMol-v2. The lowest few of each spin were then relaxed in PBE0-D3(BJ), which also gave the harmonic vibrations. That used x2c-TZVPPall on C and H, and the energies' basis on other atoms."}, "no_result": "No intact minimum of Mo(SiMe3)Cl5 was found: in PBE0-D3(BJ) it rearranged as it relaxed, with 1 Cl–Si bond formed and 1 Mo–Si bond broken.", "run_times": ["search over shapes, conformers and spins, with the learned potential OrbMol-v2, 3 runs (6 to 19 atoms): 19 to 33 s each on 4 vCPUs (AMD EPYC, Intel Xeon).", "PBE0-D3(BJ) relaxations and vibrations, in the DFT code (19 atoms): 449 s on 8 vCPUs (AMD EPYC).", "PBE0-D3(BJ) relaxations and vibrations, in the DFT code, 2 runs (6 to 13 atoms): 36 to 1,957 s each on 4 vCPUs (AMD EPYC).", "single points in four functionals, with PBE0's charges and bond orders, in the DFT code, 2 runs (6 to 13 atoms): 38 to 144 s each on 4 vCPUs (AMD EPYC)."]}